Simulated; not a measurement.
{"formula": "Ba4Pt3", "space_group": "I-43d", "property": "Bader charges", "method": {"name": "r²SCAN, with Bader's analysis of the density", "program": "our DFT code", "known_error": "In our tests on over 100 crystals, our DFT code's and VASP's mean charges of an element differed by 0.01 e in the median, and by about 0.3 e at most, in perchlorates, where our DFT code's match a calculation with all the electrons."}, "notes": ["A Bader charge is not an oxidation state: in a salt it's usually smaller, and in an alloy it also counts how the atoms share the space.", "Our own script averages the atoms' charges, and gives any maximum of the density on a bond between two like atoms of a non-metal or metalloid to those atoms.", "Electrons between the atoms, as in an electride, count as an atom's unless the density has a maximum there.", "The values leave out spin–orbit coupling."], "values": {"mean_charges_e": {"Ba": 1.18, "Pt": -1.58}, "mean_basin_volumes_Å3": {"Ba": 27.7, "Pt": 38.4}}, "structure": {"cell": {"a": 9.666}, "sites": [["Ba", "16c", 0.0633, 0.0633, 0.0633], ["Pt", "12a", 0.375, 0, 0.25]], "relaxed_in": "r²SCAN", "starting_structure": "a guess, made by putting other elements into another crystal's structure, and relaxing or resizing it with learned potentials"}, "ground_state": {"method": "r²SCAN", "program": "our DFT code", "energy_above_hull_meV_per_atom": 15, "magnetic_order": "none"}, "run_times": {"this_property": ["Our DFT code, r²SCAN single point with Bader charges (14 atoms, 6×6×6 k-mesh): 57 s on 4 vCPUs (Intel Xeon)."]}}